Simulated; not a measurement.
{"reaction": "MoO2F2 + Al(C2H5)3 → MoO2(C2H5)F + Al(C2H5)2F", "what": "Exchange of ligands in the gas: F on Mo changes places with C2H5 on the Al of Al(C2H5)3.", "about": "One reaction of two uncharged molecules in the gas. The first is a precursor for atomic layer or chemical vapour deposition, a fragment of one or the product of its earlier exchanges, and the other a co-reactant, etchant, by-product or radical that it may meet. Such reactions run where doses overlap, and are only analogues of those on a surface. The reaction was listed by rule, so the same pair may react faster in another way, and its molecules may never have been made. Each is taken as a monomer, though some, such as BH3 and many of Al's, dimerise. Formulas show which atoms are joined, and no multiple bonds.", "method": {"program": "PySCF 2.15.1, in Gaussian basis sets with density fitting. Elements beyond Kr have scalar-relativistic core potentials, and lighter ones no relativity.", "search": "The learned potential OrbMol-v2 searched each molecule's shapes, conformers and spins. It sought the path from random guesses with the bonds half made, and by drawing the free molecules together, and followed each saddle down on both sides. Isomers of one complex are taken to interconvert freely.", "structures": "The lowest few forms of each molecule and the lowest path's saddles were relaxed in ωB97X-D3(BJ), in def2-TZVP with def2-SVP on C and H. So were that path's intermediates, and the reactants' complex and the deepest one where the potential binds them by over 34 kJ/mol, in one whole spin. That functional also gave the harmonic vibrations (by finite differences), the dipoles, the Mayer bond orders and the Hirshfeld charges, whose free atoms are spherical, spin-restricted Hartree–Fock ones.", "energies": "Single points on those structures in def2-TZVPD, with no counterpoise correction. ωB97M-V is the main method, and each molecule has the spin that is lowest in it. Open shells are unrestricted, and so is a singlet saddle, pair's complex or molecule with a partly filled d shell, where ωB97X-D3(BJ) finds that lower. Those states were tested for stability only in that functional, from which the others start. The d⁰ molecules of Cr, Ru and Os were tested too, unless a doubt says otherwise, but are taken as open shells only where all four functionals prefer that by 8 kJ/mol or more, since exact exchange favours it. Other singlet molecules are restricted and untested. r²SCAN has no exact exchange, and usually puts barriers too low. Spin–orbit coupling is left out, but for the levels of free O, OH and halogen atoms, which are from separate first-order PBE0 runs in our DFT code.", "CCSD(T)": "On restricted Hartree–Fock orbitals with a frozen core, in def2-TZVPP, plus MP2's change on going to def2-QZVPP. It isn't extrapolated to a complete basis. Transition metals' outer s and p shells, and the d shells of Ga to Br and In to I, are correlated in these valence bases with no counterpoise correction, which overbinds their saddles and complexes (by up to 26 kJ/mol, or 39%, in a few tests in MP2).", "thermal_terms": "Ideal gases at 1 bar, of rigid rotors with unscaled harmonic vibrations, each in one conformer. The entropy of modes under about 100 cm⁻¹ is damped by Grimme's formula. All the methods share these terms.", "rates": "Transition-state theory from the free reactants over each saddle, with Eckart's tunnelling. That is in series with their meeting, as hard spheres 5 Å across, and with the products' parting, by detailed balance with such a meeting (or for a single product, with its falling apart at kT/h). They're forward rates, in the limit of high pressure, with any complex in a steady state. An error of 10 kJ/mol changes one eightfold at 300 °C. The shared entropies' error can be tenfold too, and isn't in the spread."}, "known_errors": ["Against measurements on small molecules, ωB97M-V missed three of our five marks. Its reaction enthalpies are off by 7 kJ/mol on average (8%) in 27 cases with no transition metal, which passed, and by 20 (24%) in 14 with one, which missed. Its 16 rates of abstraction are off threefold on average, which passed. Its 12 other rates are off twentyfold, and their changes between like cases by 106%, which missed. The worst are its only two of transition metals: Ti(NMe2)4 with NH3 is ten million times too slow, for no known reason, and Fe(CO)4 with H2, which changes spin, 20,000 times too fast. Its 20 activation energies are off by 7 kJ/mol (42%), which missed. In that order CCSD(T), which lacks that Ti case, is off by 6%, 16%, elevenfold, eightfold and 21%. Four more cases have no calculated rate. Nearly all the rates are of silanes and germanes, and none is of Mo, W, Ru, Rh or Ir, nor of an exchange between centres, a silylation, an addition to an oxo or a transfer of O.", "In 47 random cases with a rate, most of them small, a separate search from other random starts gave one over ten times higher in 1 (2%), by 300,000 times, and over ten times lower in 2.", "DFT refines only the potential's lowest saddle for a stage, unless that fails. "], "molecules": {"MoO2F2": {"spin": "singlet", "reacting_bonds": ["Mo–F 1.84 Å, order 0.82"], "charges_e": ["Mo +1.10"], "dipole_D": 0.82, "symmetry_number": 2}, "Al(C2H5)3": {"spin": "singlet", "reacting_bonds": ["Al–C 1.96 Å, order 1.03"], "charges_e": ["Al +0.57"], "dipole_D": 0.0, "symmetry_number": 3}, "MoO2(C2H5)F": {"spin": "singlet", "reacting_bonds": ["Mo–C 2.09 Å, order 1.02"], "charges_e": ["Mo +0.97"], "dipole_D": 3.0, "symmetry_number": 1}, "Al(C2H5)2F": {"spin": "singlet", "reacting_bonds": ["Al–F 1.67 Å, order 1.06"], "charges_e": ["Al +0.63"], "dipole_D": 1.93, "symmetry_number": 1}}, "reaction_enthalpy_at_298_K_kJ_mol": {"ωB97M-V": -88.4, "PW6B95-D3(BJ)": -91.0, "PBE0-D3(BJ)": -87.3, "r²SCAN-D4": -82.4, "CCSD(T)": -97.8, "range": "15.4 kJ/mol, 17% of their mean size", "signs": "agree"}, "of_which_zero_point_kJ_mol": 1.3, "reaction_entropy_at_298_K_J_mol_K": 20.7, "ωB97M-V_reaction_free_energy_at_1_bar_kJ_mol": {"100 °C": -96.2, "200 °C": -98.4, "300 °C": -100.7, "400 °C": -103.0}, "paths": [{"whole_spin": "singlet", "tries": 112, "path": "The lowest found. A lower one may exist.", "stages": [{"no_barrier": "On the potential the free reactants can fall together into the products' complex with no barrier. ωB97X-D3(BJ) single points at 21 places on that approach, from +6 to -125 kJ/mol over those molecules in their lowest spins, show none over 4 kJ/mol, though one between two of them wouldn't show, and that functional and basis tend to bind more than ωB97M-V does."}], "lowest_complexes_found": [{"what": "the products' complex", "enthalpy_over_the_free_reactants_at_298_K_kJ_mol": {"ωB97M-V": -207.4, "PW6B95-D3(BJ)": -213.0, "PBE0-D3(BJ)": -202.3, "r²SCAN-D4": -208.3, "range": "10.7 kJ/mol, 5% of their mean size", "signs": "agree"}, "entropy_at_298_K_J_mol_K": -190.1, "parting": ["Mo–F 2.27 Å, order 0.28", "Al–C 3.88 Å, order 0.00"], "forming": ["Mo–C 2.08 Å, order 1.10", "Al–F 1.79 Å, order 0.63"], "other_bonds_between_the_two": ["O–Al 1.91 Å, order 0.56"], "charge_on_the_first_reactants_atoms_e": -0.12}, {"what": "the reactants' complex", "enthalpy_over_the_free_reactants_at_298_K_kJ_mol": {"ωB97M-V": -55.2, "PW6B95-D3(BJ)": -63.4, "PBE0-D3(BJ)": -57.9, "r²SCAN-D4": -65.1, "range": "9.9 kJ/mol, 16% of their mean size", "signs": "agree"}, "entropy_at_298_K_J_mol_K": -193.1, "parting": ["Mo–F 1.84 Å, order 0.88", "Al–C 2.08 Å, order 0.60"], "forming": ["Mo–C 2.58 Å, order 0.44", "Al–F 3.59 Å, order 0.00"], "other_bonds_between_the_two": ["O–Al 1.95 Å, order 0.46"], "charge_on_the_first_reactants_atoms_e": 0.08}]}], "rates": {"no_saddle": "The methods enter only by the reaction's free energy, so their agreement says nothing of the rate's error.", "°C": [100, 200, 300, 400], "log10_rate_constant_cm3_per_molecule_and_s": {"hard spheres": [-9.6, -9.5, -9.5, -9.4]}, "ωB97M-V_log10_chance_per_collision": [0.0, 0.0, 0.0, 0.0], "ωB97M-V_limited_at_300_°C_by": "the reactants' meeting, so this is only a ceiling, and the need to line up can make the real rate far lower"}, "run_times": ["search over shapes, conformers and spins, with the learned potential OrbMol-v2, 4 runs (5 to 22 atoms): 14 to 98 s each on 4 vCPUs (AMD EPYC, Intel Xeon).", "ωB97X-D3(BJ) relaxations and vibrations, and single points in four functionals, in PySCF, 4 runs (5 to 22 atoms): 117 to 856 s each on 8 vCPUs (AMD EPYC, Intel Xeon).", "search for a reaction's path, with the learned potential OrbMol-v2 (27 atoms): 773 s on 16 vCPUs (Intel Xeon).", "ωB97X-D3(BJ) single points along a path, in PySCF (27 atoms): 862 s on 16 vCPUs (AMD EPYC).", "ωB97X-D3(BJ) relaxation of a complex, its vibrations, and single points in four functionals, in PySCF, 2 runs (27 atoms): 3,443 to 4,056 s each on 16 vCPUs (AMD EPYC).", "CCSD(T) in a triple-zeta basis, and MP2 in that and a quadruple-zeta one, in PySCF (5 atoms): 209 s on 8 vCPUs (AMD EPYC).", "CCSD(T) in a triple-zeta basis, and MP2 in that and a quadruple-zeta one, in PySCF (22 atoms): 1,993 s on 32 vCPUs (AMD EPYC).", "CCSD(T) in a triple-zeta basis, and MP2 in that and a quadruple-zeta one, in PySCF, 2 runs (11 to 16 atoms): 998 to 1,919 s each on 16 vCPUs (AMD EPYC)."]}